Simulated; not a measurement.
{"formula": "TaNb2Te6", "space_group": "Cm", "property": "Bader charges", "method": {"name": "r²SCAN+rVV10, with Bader's analysis of the density", "program": "our DFT code", "known_error": "In our tests on over 100 crystals, our DFT code's and VASP's mean charges of an element differed by 0.01 e in the median, and by about 0.3 e at most, in perchlorates, where our DFT code's match a calculation with all the electrons."}, "notes": ["Sites are numbered by element in the order of the structure's list, and are given only where an element's atoms differ by 0.05 e or more.", "A Bader charge is not an oxidation state: in a salt it's usually smaller, and in an alloy it also counts how the atoms share the space.", "Our own script averages the atoms' charges, and gives any maximum of the density on a bond between two like atoms of a non-metal or metalloid to those atoms.", "Electrons between the atoms, as in an electride, count as an atom's unless the density has a maximum there.", "The values leave out spin–orbit coupling."], "caution": "The crystal's structure or ground state is in some doubt; see the notes after the results.", "values": {"mean_charges_e": {"Ta": 1.29, "Nb": 1.11, "Te": -0.59}, "charges_of_unlike_sites_e": {"Nb1": 1.18, "Nb2": 1.04, "Te1": -0.6, "Te2": -0.55, "Te3": -0.61, "Te4": -0.59, "Te5": -0.54, "Te6": -0.62}, "mean_basin_volumes_Å3": {"Ta": 15.6, "Nb": 15.7, "Te": 32.2}}, "structure": {"cell": {"a": 14.776, "b": 3.679, "c": 9.458, "beta": 110.84}, "sites": [["Ta", "2a", 0, 0, 0], ["Nb", "2a", 0.2773, 0, 0.5802], ["Nb", "2a", 0.6398, 0, 0.2922], ["Te", "2a", 0.2874, 0, 0.3037], ["Te", "2a", 0.3441, 0, 0.9108], ["Te", "2a", 0.6334, 0, 0.9838], ["Te", "2a", 0.6435, 0, 0.5974], ["Te", "2a", 0.9349, 0, 0.6715], ["Te", "2a", 0.9907, 0, 0.2764]], "relaxed_in": "r²SCAN+rVV10", "starting_structure": "a guess, made by putting other elements into another crystal's structure, and relaxing or resizing it with learned potentials"}, "ground_state": {"method": "r²SCAN+rVV10", "program": "our DFT code", "energy_above_hull_meV_per_atom": 0, "magnetic_order": "none"}, "notes_on_the_results": {"notes": ["The remaining notes are on the crystal's structure and ground state.", "Learned potentials relaxed some other structures of this formula and put them higher, and DFT didn't calculate them, so one may still be lower."]}, "run_times": {"this_property": ["Our DFT code, r²SCAN+rVV10 single point with Bader charges (9 atoms, 441 k-points): 36 s on 16 vCPUs (AMD EPYC)."]}}